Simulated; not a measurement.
{"material": "amorphous Ta₄₅Si₃₅Ti₁₀Y₁₀ oxide", "family": "silicate, aluminate and oxynitride glasses", "design": {"Al": 0, "Mg": 0, "Sr": 0, "La": 0, "Y": 10, "Sc": 0, "Ta": 45, "Ti": 10, "nitrogen": 0}, "nominal_atomic_percent": {"Ta": 14.17, "Si": 11.02, "Ti": 3.15, "Y": 3.15, "O": 68.5}, "method": "One small cell of this glass, which a learned potential quenched from the melt. r²SCAN in the DFT code relaxed the atoms without spin, in a cell whose volume the potential had set, and HSE06 was run on the result. A gap lies between a cell's highest filled and lowest empty levels at Γ, so tail and defect states count. The formation energy is from the elements' crystals and O₂ and N₂ molecules, with no correction. The quench is many orders of magnitude faster than any real melt's, and the glass has no hydrogen or pores, so a deposited film may be denser or lighter. This composition may crystallise or unmix when it is really melted.", "check_against_measurements": "None of these values has been checked against measurements.", "atoms_in_the_cell": {"O": 57, "Si": 9, "Ta": 12, "Ti": 3, "Y": 2}, "shows_crystalline_order": false, "formation_energy_ev_per_atom": -3.005, "r2scan_gap_ev": 3.213, "hse06_gap_ev": 4.458, "relaxation": {"converged": true, "steps": 10, "energy_change_ev": -0.336, "largest_force_left_ev_per_angstrom": 0.034}, "structure_from_the_learned_potential": {"cubic_cell_side_angstrom": 10.726, "positions_angstrom": {"O": [[1.861, 5.897, 8.639], [0.196, 10.021, 9.526], [4.092, 1.625, 8.921], [2.345, 10.451, 3.299], [1.451, 2.255, 4.861], [9.43, 7.123, 2.175], [8.859, 9.337, 4.06], [8.199, 1.274, 1.923], [4.242, 7.027, 9.91], [5.459, 4.941, 7.647], [5.207, 2.391, 0.624], [6.722, 2.504, 8.822], [7.847, 5.723, 6.954], [6.958, 9.825, 2.381], [3.921, 4.053, 9.359], [1.511, 5.347, 5.942], [10.484, 7.605, 5.647], [0.417, 10.043, 5.156], [6.442, 10.268, 6.896], [2.96, 3.937, 3.599], [6.386, 7.94, 0.585], [1.047, 9.601, 1.258], [7.339, 3.878, 0.823], [3.522, 9.5, 9.089], [7.81, 3.115, 5.61], [3.762, 9.38, 1.164], [2.047, 0.159, 7.057], [5.081, 2.633, 6.268], [10.056, 6.417, 8.085], [9.934, 4.775, 0.699], [8.244, 5.241, 9.543], [7.819, 7.737, 8.667], [9.11, 9.285, 0.681], [3.837, 0.734, 5.083], [3.871, 6.536, 3.394], [10.115, 3.819, 4.667], [6.052, 3.189, 3.04], [6.2, 9.92, 9.652], [10.05, 2.259, 6.874], [6.48, 0.905, 4.488], [6.961, 7.001, 3.07], [4.007, 9.307, 6.522], [8.468, 0.263, 8.998], [0.154, 7.54, 10.689], [6.007, 5.017, 5.001], [4.869, 4.928, 1.496], [5.777, 7.154, 6.121], [2.619, 4.007, 0.69], [0.977, 5.396, 2.964], [2.722, 0.995, 1.015], [9.124, 2.65, 10.082], [9.277, 1.312, 4.488], [1.828, 8.28, 7.445], [2.179, 6.352, 0.971], [9.031, 9.457, 6.746], [1.52, 2.296, 9.586], [5.299, 8.872, 4.186]], "Si": [[8.676, 4.09, 10.603], [5.852, 3.619, 1.493], [2.84, 9.564, 7.618], [9.835, 9.103, 5.353], [2.456, 10.266, 1.699], [8.471, 6.273, 8.345], [10.667, 9.175, 0.117], [6.304, 5.65, 6.5], [9.356, 2.59, 5.482]], "Ta": [[2.998, 5.613, 10.024], [0.11, 6.242, 1.388], [5.501, 6.965, 4.194], [3.117, 2.333, 10.453], [7.783, 8.309, 1.785], [1.241, 4.178, 4.49], [7.685, 9.591, 8.123], [1.917, 0.477, 5.059], [0.824, 6.779, 7.043], [5.238, 10.289, 5.4], [4.802, 8.822, 10.401], [5.163, 3.029, 8.118]], "Ti": [[8.059, 0.38, 3.421], [3.177, 5.158, 2.283], [6.225, 2.906, 4.827]], "Y": [[10.49, 1.317, 8.739], [7.311, 1.29, 10.622]]}}, "structure_relaxed_by_dft": {"cubic_cell_side_angstrom": 10.726, "positions_angstrom": {"O": [[1.858, 5.916, 8.709], [0.153, 10.035, 9.568], [4.07, 1.673, 8.894], [2.312, 10.541, 3.264], [1.482, 2.262, 4.944], [9.476, 7.075, 2.225], [8.881, 9.309, 4.085], [8.09, 1.243, 1.889], [4.292, 7.022, 9.894], [5.434, 4.983, 7.654], [5.205, 2.402, 0.609], [6.692, 2.598, 8.785], [7.857, 5.737, 6.964], [6.978, 9.746, 2.448], [3.914, 4.066, 9.392], [1.57, 5.362, 5.943], [10.573, 7.635, 5.673], [0.417, 10.101, 5.183], [6.526, 10.328, 6.841], [2.937, 3.867, 3.57], [6.404, 7.952, 0.573], [1.094, 9.512, 1.256], [7.311, 3.909, 0.806], [3.453, 9.49, 9.162], [7.8, 3.097, 5.561], [3.813, 9.404, 1.186], [2.117, 0.14, 7.03], [5.098, 2.655, 6.24], [10.079, 6.444, 8.075], [9.936, 4.759, 0.682], [8.255, 5.257, 9.532], [7.852, 7.765, 8.681], [9.132, 9.253, 0.766], [3.868, 0.68, 5.077], [3.861, 6.444, 3.448], [10.156, 3.798, 4.739], [6.028, 3.244, 3.021], [6.138, 9.898, 9.597], [9.973, 2.172, 6.873], [6.482, 0.903, 4.455], [6.943, 6.96, 3.065], [4.135, 9.34, 6.629], [8.42, 0.267, 9.02], [0.105, 7.506, 10.698], [5.993, 5.042, 5.034], [4.839, 4.943, 1.437], [5.845, 7.201, 6.108], [2.57, 4.014, 0.674], [0.993, 5.367, 2.997], [2.669, 0.962, 0.91], [9.076, 2.652, 10.102], [9.282, 1.318, 4.414], [1.903, 8.267, 7.404], [2.206, 6.363, 0.992], [9.063, 9.424, 6.772], [1.481, 2.348, 9.518], [5.222, 8.822, 4.191]], "Si": [[8.644, 4.108, 10.605], [5.824, 3.635, 1.469], [2.897, 9.566, 7.641], [9.862, 9.12, 5.356], [2.46, 10.272, 1.673], [8.483, 6.307, 8.341], [10.665, 9.152, 0.136], [6.3, 5.692, 6.526], [9.342, 2.537, 5.463]], "Ta": [[3.031, 5.628, 10.062], [0.102, 6.225, 1.38], [5.503, 6.907, 4.189], [3.055, 2.35, 10.397], [7.779, 8.275, 1.803], [1.244, 4.193, 4.498], [7.689, 9.608, 8.098], [1.941, 0.488, 5.055], [0.863, 6.78, 7.05], [5.279, 10.252, 5.38], [4.806, 8.802, 10.408], [5.133, 3.079, 8.084]], "Ti": [[8.054, 0.382, 3.393], [3.165, 5.111, 2.287], [6.22, 2.899, 4.794]], "Y": [[10.428, 1.333, 8.779], [7.205, 1.333, 10.591]]}}, "run_times": ["a learned potential's quench at 7 K/ps in LAMMPS, 4 melts to a run, 4 runs (397 to 400 atoms): 2,317 to 2,674 s each on 4 vCPUs (Intel Xeon).", "a learned potential's quench of 6 small cells in LAMMPS (79 atoms): 206 s on 4 vCPUs (AMD EPYC).", "r²SCAN relaxation, 6 runs (79 to 83 atoms): 44 to 163 s each on 16 vCPUs (AMD EPYC).", "r²SCAN single point, 6 runs (79 to 83 atoms): 7 to 12 s each on 16 vCPUs (AMD EPYC).", "HSE06 single point, 6 runs (79 to 83 atoms): 17 to 29 s each on 16 vCPUs (AMD EPYC)."]}